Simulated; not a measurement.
{"series": "The cleavage of β-Si3N4-type Si3N4 on (1 0 -1 0), with H between sites", "what_changes": "the coverage", "about": "These values are gathered from the members' own records, and the series may have further members that aren't given here. A pair of members is compared in the methods that have both. The methods disagree on it if two put it in opposite orders, each by more than any stated margin, and it's otherwise too close to tell if one is within that margin. Signs are counted likewise. A percentage is null where the mean size is within the margin. Agreement between methods doesn't show that they're right.", "quantities": [{"quantity": "the change in the relaxed work of separation, in eV for each guest", "methods_and_checks": ["The work of separation is the energy to part the crystal at a cut, per unit area, and so is the sum of the two new faces' energies. The rigid one moves the two sides apart with no atom relaxed, and the traction is its slope with the opening. The relaxed work's change for each guest is the guest's energy on the new face less that in the crystal, which is the segregation energy in Rice and Wang's theory of embrittlement. A negative one weakens the crystal. The number of guests is fixed, as in a fast fracture, and every cell is neutral. r²SCAN relaxed a member in VASP 6.6.1 (a patched build), and any other functional is a single point on its structures, strained to its own lattice but for HSE06 and r²SCAN+rVV10. Values of this sort haven't been checked against measurements."], "members": [{"member": "4.53 per nm²", "note": "From either of two starts, a single point for PBEsol's value kept under half the moments of the state that it repeats, so it may be another magnetic state's. From either of two starts, a single point for r²SCAN+rVV10's value kept under half the moments of the state that it repeats, so it may be another magnetic state's. The clean slab's relaxation reaches its held middle, whose bonds changed by up to 0.4% and whose forces reach 0.7 eV/Å. So a thicker slab may give a lower work. In the crystal the guest lies 3.3 Å from this cut, so it changes the rigid work and the traction only indirectly.", "r2SCAN": -3.5, "PBEsol": -3.29, "r2SCAN+rVV10": -3.4, "HSE06": -3.65}, {"member": "9.06 per nm²", "note": "From either of two starts, a single point for PBEsol's value kept under half the moments of the state that it repeats, so it may be another magnetic state's. The clean slab's relaxation reaches its held middle, whose bonds changed by up to 0.4% and whose forces reach 0.7 eV/Å. So a thicker slab may give a lower work. In the crystal the guest lies 3.3 Å from this cut, so it changes the rigid work and the traction only indirectly.", "r2SCAN": -1.77, "PBEsol": -1.63, "r2SCAN+rVV10": -1.71, "HSE06": -1.85}], "agreement": {"margin": 0.03, "all methods": {"on_each_member's_sign": {"agree": 2, "disagree": 0}, "on_each_pair's_order": {"agree": 1, "disagree": 0}}, "PBEsol against r2SCAN": {"on_each_member's_sign": {"agree": 2, "disagree": 0}, "on_each_pair's_order": {"agree": 1, "disagree": 0}, "mean_difference": 0.175, "mean_absolute_difference_as_percent_of_the_mean_size": 6.6, "mean_absolute_difference_in_changes_between_members_as_percent_of_their_mean_size": 4.0}, "r2SCAN+rVV10 against r2SCAN": {"on_each_member's_sign": {"agree": 2, "disagree": 0}, "on_each_pair's_order": {"agree": 1, "disagree": 0}, "mean_difference": 0.08, "mean_absolute_difference_as_percent_of_the_mean_size": 3.0, "mean_absolute_difference_in_changes_between_members_as_percent_of_their_mean_size": 2.3}, "HSE06 against r2SCAN": {"on_each_member's_sign": {"agree": 2, "disagree": 0}, "on_each_pair's_order": {"agree": 1, "disagree": 0}, "mean_difference": -0.115, "mean_absolute_difference_as_percent_of_the_mean_size": 4.4, "mean_absolute_difference_in_changes_between_members_as_percent_of_their_mean_size": 4.0}}}, {"quantity": "the change in the peak of the rigid traction, in per cent", "methods_and_checks": ["The work of separation is the energy to part the crystal at a cut, per unit area, and so is the sum of the two new faces' energies. The rigid one moves the two sides apart with no atom relaxed, and the traction is its slope with the opening. The relaxed work's change for each guest is the guest's energy on the new face less that in the crystal, which is the segregation energy in Rice and Wang's theory of embrittlement. A negative one weakens the crystal. The number of guests is fixed, as in a fast fracture, and every cell is neutral. r²SCAN relaxed a member in VASP 6.6.1 (a patched build), and any other functional is a single point on its structures, strained to its own lattice but for HSE06 and r²SCAN+rVV10. Values of this sort haven't been checked against measurements."], "members": [{"member": "4.53 per nm²", "note": "From either of two starts, a single point for PBEsol's value kept under half the moments of the state that it repeats, so it may be another magnetic state's. From either of two starts, a single point for r²SCAN+rVV10's value kept under half the moments of the state that it repeats, so it may be another magnetic state's. The clean slab's relaxation reaches its held middle, whose bonds changed by up to 0.4% and whose forces reach 0.7 eV/Å. So a thicker slab may give a lower work. In the crystal the guest lies 3.3 Å from this cut, so it changes the rigid work and the traction only indirectly.", "r2SCAN": -0.1, "PBEsol": -0.1, "r2SCAN+rVV10": -0.1}, {"member": "9.06 per nm²", "note": "From either of two starts, a single point for PBEsol's value kept under half the moments of the state that it repeats, so it may be another magnetic state's. The clean slab's relaxation reaches its held middle, whose bonds changed by up to 0.4% and whose forces reach 0.7 eV/Å. So a thicker slab may give a lower work. In the crystal the guest lies 3.3 Å from this cut, so it changes the rigid work and the traction only indirectly.", "r2SCAN": 0.0, "PBEsol": 0.0, "r2SCAN+rVV10": 0.1}], "agreement": {"margin": 1.0, "all methods": {"on_each_member's_sign": {"agree": 0, "disagree": 0, "too_close_to_tell": 2}, "on_each_pair's_order": {"agree": 0, "disagree": 0, "too_close_to_tell": 1}}, "PBEsol against r2SCAN": {"on_each_member's_sign": {"agree": 0, "disagree": 0, "too_close_to_tell": 2}, "on_each_pair's_order": {"agree": 0, "disagree": 0, "too_close_to_tell": 1}, "mean_difference": 0.0, "mean_absolute_difference_as_percent_of_the_mean_size": null, "mean_absolute_difference_in_changes_between_members_as_percent_of_their_mean_size": null}, "r2SCAN+rVV10 against r2SCAN": {"on_each_member's_sign": {"agree": 0, "disagree": 0, "too_close_to_tell": 2}, "on_each_pair's_order": {"agree": 0, "disagree": 0, "too_close_to_tell": 1}, "mean_difference": 0.05, "mean_absolute_difference_as_percent_of_the_mean_size": null, "mean_absolute_difference_in_changes_between_members_as_percent_of_their_mean_size": null}}}]}